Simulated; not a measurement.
{"formula": "Y8CuGe5", "space_group": "I-4", "property": "plasma frequency and Fermi velocity", "method": {"name": "r²SCAN", "program": "The DFT code and BoltzTraP2 26.3.1", "known_error": "In our tests on 28 metals, its plasma frequencies missed the measured ones by 13% in the median and were mostly too high, most of all in the magnets Fe and FeSn, at 1.7 and 2.6 times the measured."}, "notes": ["BoltzTraP2 interpolated the bands from 105 irreducible k-points. The sums over the Fermi surface are at 300 K, without spin–orbit coupling. The plasma frequency is Drude's, unscreened. All electrons are taken to have one mean free path λ, which isn't calculated. Correlations that make electrons heavier are left out.", "These are the figures of the magnetic order that is given, and can change much with that order."], "caution": "The crystal's structure or ground state is in some doubt; see the notes after the results.", "structure": {"cell": {"a": 8.78, "c": 8.906}, "sites": [["Y", "8g", 0.064, 0.3135, 0.943], ["Y", "8g", 0.0691, 0.1864, 0.3142], ["Cu", "2a", 0, 0, 0], ["Ge", "2c", 0, 0.5, 0.25], ["Ge", "8g", 0.1269, 0.2505, 0.627]], "relaxed_in": "r²SCAN", "starting_structure": "a guess, made by putting other elements into a known structure and scaling its cell"}, "values": {"plasma_frequency_eV": 1.29, "rms_fermi_velocity_1e5_m_per_s": 1.98, "resistivity_times_mean_free_path_1e-16_ohm_m2": 67.9, "lowest_plasma_frequency_eV": 1.09, "highest_plasma_frequency_eV": 1.37, "resistivity_times_mean_free_path_along_best_axis_1e-16_ohm_m2": 58.6, "resistivity_times_mean_free_path_along_worst_axis_1e-16_ohm_m2": 99.4, "spin_polarisation_of_current_percent": 25}, "ground_state": {"method": "r²SCAN", "program": "dft", "energy_above_hull_meV_per_atom": 61, "magnetic_order": "ferromagnetic", "kind_of_order_is_decided_in_this_method": false}, "notes_on_the_results": {"notes": ["The plasma frequency is 1.37 eV in the ab plane and 1.09 along c, with a root mean square of 1.29.", "The resistivity times λ is 58.6 × 10⁻¹⁶ Ω m² in the ab plane and 99.4 along c, with a harmonic mean of 67.9.", "The mean plasma frequency is 1.02 eV for the majority spin and 0.79 eV for the minority spin, which add in squares. In these sums the two spins have 0.23 and 0.17 states per eV and atom, with root-mean-square velocities of 2.06 and 1.86 × 10⁵ m/s. With one relaxation time, the current's spin polarisation is 25%, in favour of the majority spin.", "The remaining notes are on the crystal's structure and ground state.", "The magnetic order is undecided, since no order with opposed spins was tried. DFT often gives a metal weak moments that the real one lacks, so this one's may not be real."]}, "run_times": {"this_property": ["r²SCAN single point with band energies, 3 runs (14 atoms, 256 k-points, spin-polarised): from 35 s (bands at 36 k-points) to 2.1 min (bands at 320 k-points) on 16 vCPUs, summing to 4.0 min.", "BoltzTraP2, band interpolation and Boltzmann transport, 2 runs (14 atoms, 10 bands): 3 s (36 irreducible k-points) and 3 s (105 irreducible k-points) on 4 vCPUs (AMD EPYC).", "Together these used 65 vCPU-minutes."]}}